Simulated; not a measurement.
{"series": "Reactions of RhCl3 in the gas: oxidative addition", "what_changes": "the other molecule", "about": "These values are gathered from the members' own records, and the series may have further members that aren't given here. A pair of members is compared in the methods that have both. The methods disagree on it if two put it in opposite orders, each by more than any stated margin, and it's otherwise too close to tell if one is within that margin. Signs are counted likewise. A percentage is null where the mean size is within the margin. Agreement between methods doesn't show that they're right.", "quantities": [{"quantity": "the reaction's enthalpy at 298 K, in kJ/mol", "methods_and_checks": ["Single points in def2-TZVPD in PySCF, on ωB97X-D3(BJ) structures (or in a few cases ωB97X-V's) that the learned potential OrbMol-v2 proposed, with harmonic thermal terms. Each is one reaction of free molecules in the gas, which was listed by rule, and the pair may react faster in another way. Against measurements on small molecules, ωB97M-V missed three of our five marks. Its reaction enthalpies are off by 7 kJ/mol on average (8%) in 27 cases with no transition metal, which passed, and by 20 (24%) in 14 with one, which missed. Its 16 rates of abstraction are off threefold on average, which passed. Its 12 other rates are off twentyfold, and their changes between like cases by 106%, which missed. The worst are its only two of transition metals: Ti(NMe2)4 with NH3 is ten million times too slow, for no known reason, and Fe(CO)4 with H2, which changes spin, 20,000 times too fast. Its 20 activation energies are off by 7 kJ/mol (42%), which missed. In that order CCSD(T), which lacks that Ti case, is off by 6%, 16%, elevenfold, eightfold and 21%. Four more cases have no calculated rate. Nearly all the rates are of silanes and germanes, and none is of Mo, W, Ru, Rh or Ir, nor of an exchange between centres, a silylation, an addition to an oxo or a transfer of O."], "members": [{"member": "RhCl3 + CH3CH2I → Rh(C2H5)Cl3I (Rh(C2H5)Cl3I as a triplet)", "note": "Its own record has doubts.", "ωB97M-V": -27.3, "PW6B95-D3(BJ)": -52.5, "PBE0-D3(BJ)": -58.5, "r²SCAN-D4": -84.9}, {"member": "RhCl3 + Cl2 → RhCl5 (RhCl5 as a triplet)", "note": "Its own record has doubts.", "ωB97M-V": -5.4, "PW6B95-D3(BJ)": -37.7, "PBE0-D3(BJ)": -46.9, "r²SCAN-D4": -92.4}, {"member": "RhCl3 + GeH4 → RhH(GeH3)Cl3", "note": "Its own record has doubts.", "ωB97M-V": -84.2, "PW6B95-D3(BJ)": -83.9, "PBE0-D3(BJ)": -92.0, "r²SCAN-D4": -94.8}, {"member": "RhCl3 + H2 → RhH2Cl3", "note": "Its own record has doubts.", "ωB97M-V": -4.8, "PW6B95-D3(BJ)": 2.4, "PBE0-D3(BJ)": -14.2, "r²SCAN-D4": -19.2}, {"member": "RhCl3 + H2O → RhH(OH)Cl3 (RhH(OH)Cl3 as a triplet)", "note": "Its own record has doubts.", "ωB97M-V": 131.0, "PW6B95-D3(BJ)": 101.2, "PBE0-D3(BJ)": 83.3, "r²SCAN-D4": 19.8}, {"member": "RhCl3 + H2S → RhH(SH)Cl3 (RhH(SH)Cl3 as a triplet)", "note": "Its own record has doubts.", "ωB97M-V": 19.3, "PW6B95-D3(BJ)": -3.6, "PBE0-D3(BJ)": -20.8, "r²SCAN-D4": -46.7}, {"member": "RhCl3 + HBr → RhHBrCl3 (RhHBrCl3 as a triplet)", "note": "Its own record has doubts.", "ωB97M-V": 40.8, "PW6B95-D3(BJ)": 16.6, "PBE0-D3(BJ)": 5.3, "r²SCAN-D4": -18.8}, {"member": "RhCl3 + HCl → RhHCl4 (RhHCl4 as a triplet)", "note": "Its own record has doubts.", "ωB97M-V": 85.3, "PW6B95-D3(BJ)": 60.5, "PBE0-D3(BJ)": 48.8, "r²SCAN-D4": 20.0}, {"member": "RhCl3 + HF → RhHCl3F (RhHCl3F as a triplet)", "note": "Its own record has doubts.", "ωB97M-V": 149.4, "PW6B95-D3(BJ)": 132.1, "PBE0-D3(BJ)": 123.0, "r²SCAN-D4": 83.4}, {"member": "RhCl3 + HI → RhHCl3I (RhHCl3I as a triplet)", "note": "Its own record has doubts.", "ωB97M-V": -10.1, "PW6B95-D3(BJ)": -33.2, "PBE0-D3(BJ)": -44.5, "r²SCAN-D4": -65.6}, {"member": "RhCl3 + N2H4 → Rh(NH2)2Cl3", "note": "Its own record has doubts.", "ωB97M-V": -121.4, "PW6B95-D3(BJ)": -139.8, "PBE0-D3(BJ)": -154.9, "r²SCAN-D4": -219.4}, {"member": "RhCl3 + NH3 → RhH(NH2)Cl3 (RhH(NH2)Cl3 as a triplet)", "note": "Its own record has doubts.", "ωB97M-V": 56.8, "PW6B95-D3(BJ)": 37.8, "PBE0-D3(BJ)": 17.6, "r²SCAN-D4": -29.9}, {"member": "RhCl3 + PH3 → RhH(PH2)Cl3", "note": "Its own record has doubts.", "ωB97M-V": -25.5, "PW6B95-D3(BJ)": -29.4, "PBE0-D3(BJ)": -42.5, "r²SCAN-D4": -55.4}, {"member": "RhCl3 + SiH4 → RhH(SiH3)Cl3", "note": "Its own record has doubts.", "ωB97M-V": -74.8, "PW6B95-D3(BJ)": -70.3, "PBE0-D3(BJ)": -82.6, "r²SCAN-D4": -89.4}, {"member": "RhCl3 + SiHCl3 → RhH(SiCl3)Cl3", "note": "Its own record has doubts.", "ωB97M-V": -55.1, "PW6B95-D3(BJ)": -56.6, "PBE0-D3(BJ)": -65.5, "r²SCAN-D4": -76.3}], "agreement": {"margin": 4.0, "all methods": {"on_each_member's_sign": {"agree": 11, "disagree": 3, "too_close_to_tell": 1}, "on_each_pair's_order": {"agree": 90, "disagree": 9, "too_close_to_tell": 6}}, "PW6B95-D3(BJ) against ωB97M-V": {"on_each_member's_sign": {"agree": 13, "disagree": 0, "too_close_to_tell": 2}, "on_each_pair's_order": {"agree": 99, "disagree": 3, "too_close_to_tell": 3}, "mean_difference": -15.4, "mean_absolute_difference_as_percent_of_the_mean_size": 28.5, "mean_absolute_difference_in_changes_between_members_as_percent_of_their_mean_size": 16.5}, "PBE0-D3(BJ) against ωB97M-V": {"on_each_member's_sign": {"agree": 14, "disagree": 1}, "on_each_pair's_order": {"agree": 99, "disagree": 2, "too_close_to_tell": 4}, "mean_difference": -27.9, "mean_absolute_difference_as_percent_of_the_mean_size": 46.9, "mean_absolute_difference_in_changes_between_members_as_percent_of_their_mean_size": 17.5}, "r²SCAN-D4 against ωB97M-V": {"on_each_member's_sign": {"agree": 12, "disagree": 3}, "on_each_pair's_order": {"agree": 90, "disagree": 9, "too_close_to_tell": 6}, "mean_difference": -56.2, "mean_absolute_difference_as_percent_of_the_mean_size": 94.7, "mean_absolute_difference_in_changes_between_members_as_percent_of_their_mean_size": 41.5}}}, {"quantity": "the enthalpy of the fastest path's highest saddle over the free reactants at 298 K, in kJ/mol", "methods_and_checks": ["Single points in def2-TZVPD in PySCF, on ωB97X-D3(BJ) structures (or in a few cases ωB97X-V's) that the learned potential OrbMol-v2 proposed, with harmonic thermal terms. Each is one reaction of free molecules in the gas, which was listed by rule, and the pair may react faster in another way. Against measurements on small molecules, ωB97M-V missed three of our five marks. Its reaction enthalpies are off by 7 kJ/mol on average (8%) in 27 cases with no transition metal, which passed, and by 20 (24%) in 14 with one, which missed. Its 16 rates of abstraction are off threefold on average, which passed. Its 12 other rates are off twentyfold, and their changes between like cases by 106%, which missed. The worst are its only two of transition metals: Ti(NMe2)4 with NH3 is ten million times too slow, for no known reason, and Fe(CO)4 with H2, which changes spin, 20,000 times too fast. Its 20 activation energies are off by 7 kJ/mol (42%), which missed. In that order CCSD(T), which lacks that Ti case, is off by 6%, 16%, elevenfold, eightfold and 21%. Four more cases have no calculated rate. Nearly all the rates are of silanes and germanes, and none is of Mo, W, Ru, Rh or Ir, nor of an exchange between centres, a silylation, an addition to an oxo or a transfer of O."], "members": [{"member": "RhCl3 + CH3CH2I → Rh(C2H5)Cl3I (Rh(C2H5)Cl3I as a triplet)", "note": "Its own record has doubts.", "ωB97M-V": 39.3, "PW6B95-D3(BJ)": 12.3, "PBE0-D3(BJ)": 6.7, "r²SCAN-D4": -27.3}, {"member": "RhCl3 + Cl2 → RhCl5 (RhCl5 as a triplet)", "note": "Its own record has doubts.", "ωB97M-V": 45.5, "PW6B95-D3(BJ)": 14.7, "PBE0-D3(BJ)": 4.6, "r²SCAN-D4": -42.1}, {"member": "RhCl3 + GeH4 → RhH(GeH3)Cl3", "note": "Its own record has doubts.", "ωB97M-V": -35.7, "PW6B95-D3(BJ)": -38.9, "PBE0-D3(BJ)": -44.4, "r²SCAN-D4": -50.8}, {"member": "RhCl3 + H2S → RhH(SH)Cl3 (RhH(SH)Cl3 as a triplet)", "note": "Its own record has doubts.", "ωB97M-V": 31.6, "PW6B95-D3(BJ)": 2.9, "PBE0-D3(BJ)": -16.5, "r²SCAN-D4": -58.2}, {"member": "RhCl3 + N2H4 → Rh(NH2)2Cl3", "note": "Its own record has doubts.", "ωB97M-V": 5.6, "PW6B95-D3(BJ)": -2.1, "PBE0-D3(BJ)": -13.1, "r²SCAN-D4": -61.7}, {"member": "RhCl3 + NH3 → RhH(NH2)Cl3 (RhH(NH2)Cl3 as a triplet)", "note": "Its own record has doubts.", "ωB97M-V": 75.6, "PW6B95-D3(BJ)": 57.8, "PBE0-D3(BJ)": 38.3, "r²SCAN-D4": -4.9}, {"member": "RhCl3 + PH3 → RhH(PH2)Cl3", "note": "Its own record has doubts.", "ωB97M-V": -14.6, "PW6B95-D3(BJ)": -28.4, "PBE0-D3(BJ)": -43.2, "r²SCAN-D4": -60.5}, {"member": "RhCl3 + SiH4 → RhH(SiH3)Cl3", "note": "Its own record has doubts.", "ωB97M-V": -45.2, "PW6B95-D3(BJ)": -49.4, "PBE0-D3(BJ)": -54.4, "r²SCAN-D4": -54.0}], "agreement": {"margin": 4.0, "all methods": {"on_each_member's_sign": {"agree": 3, "disagree": 5}, "on_each_pair's_order": {"agree": 17, "disagree": 7, "too_close_to_tell": 4}}, "PW6B95-D3(BJ) against ωB97M-V": {"on_each_member's_sign": {"agree": 6, "disagree": 0, "too_close_to_tell": 2}, "on_each_pair's_order": {"agree": 27, "disagree": 0, "too_close_to_tell": 1}, "mean_difference": -16.6, "mean_absolute_difference_as_percent_of_the_mean_size": 45.4, "mean_absolute_difference_in_changes_between_members_as_percent_of_their_mean_size": 26.2}, "PBE0-D3(BJ) against ωB97M-V": {"on_each_member's_sign": {"agree": 6, "disagree": 2}, "on_each_pair's_order": {"agree": 25, "disagree": 0, "too_close_to_tell": 3}, "mean_difference": -28.0, "mean_absolute_difference_as_percent_of_the_mean_size": 76.5, "mean_absolute_difference_in_changes_between_members_as_percent_of_their_mean_size": 34.3}, "r²SCAN-D4 against ωB97M-V": {"on_each_member's_sign": {"agree": 3, "disagree": 5}, "on_each_pair's_order": {"agree": 17, "disagree": 7, "too_close_to_tell": 4}, "mean_difference": -57.7, "mean_absolute_difference_as_percent_of_the_mean_size": 157.5, "mean_absolute_difference_in_changes_between_members_as_percent_of_their_mean_size": 71.8}}}]}